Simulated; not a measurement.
{"material": "Pnma PtGe(001) on Pnma SrZrO₃(010)", "family": "metals on semiconductors and insulators", "design": {"substrate": "SrZrO3", "film": "PtGe", "fit": 1}, "method": "One abrupt interface between two stoichiometric slabs in vacuum, at 0 K, with the film strained to the substrate. Indices are on the axes of each space group's standard setting. Each crystal was relaxed beforehand in r²SCAN+rVV10 in VASP. The learned potential PET-MAD ranked its faces and endings, and with D3 chose the arrangement, and but for magnetic metals and some other magnets set the film's thinning and inner displacements and each slab's far face, which DFT holds as they are. r²SCAN+rVV10 in our DFT code (PAW, 480 eV, dipole correction) relaxed up to 6 Å on each side of the interface, and the same atoms of each slab alone, for up to three pairs of endings. The values are those of the pair with the highest work of separation less the cost of its two cuts, which is the potential's less what the bare slabs gain in DFT. Band edges are those of the unstrained bulk crystals in HSE06, plus any spin–orbit shift from r²SCAN in VASP, lined up by the atoms' potentials in each slab's middle, and followed to the interface along any field there.", "check_against_measurements": {"summary": "The barriers were compared with published measurements on 249 pairs, whatever face was measured and with a pair's two barriers related by its measured gap, and were 0.45 eV off for electrons and 0.53 for holes (root mean square), with the largest misses on wide gaps. Their differences between two substrates under one metal beat predicting none, though for electrons only narrowly without the gaps of over 5 eV, but those between two metals on one substrate didn't: they were 0.44 eV off against 0.38, though 70% of those measured at 0.2 eV or more had the right sign. The works were compared with those of 62 pairs, mostly from liquid drops on ceramics or glass and then raised by 28% (the median by which the solid metals' calculated surface energies exceed their liquids' measured surface tensions), and were 0.76 J/m² too high on average, most of all on nitrides, SiC and diamond, and their differences were worse than predicting none (1.04 against 0.54 J/m²). The dipole is unchecked. Where two metals' barriers were calculated to differ by 0.65 eV or more, the measured difference was typically a third of that, so a ranking of metals is the calculation's, and may not hold in real contacts. The 25 electron barriers that were calculated at 0.6 eV or less, with 1.5 eV or more for holes, were 0.5 eV too low on average. About a fifth of the library was added after this comparison: most of its magnets, ordered alloys and semimetals, every crystal of over 24 atoms, and those with Pr, Nd or a noble gas. Eleven electron barriers with those metals, seven of them Cr's, were then 0.77 eV off, or 0.43 without Cr on BN, which was 2.2 eV too low. Three more were stopped unfinished.", "properties": {"electron barrier": {"bar": "missed, with an error in a change of substrate of 0.63 eV, against a bar of 0.40 and 1.31 for predicting no change", "least_change_taken_as_resolved": "0.65 eV"}, "hole barrier": {"bar": "missed, with an error in a change of substrate of 0.80 eV, against a bar of 0.40 and 1.71 for predicting no change", "least_change_taken_as_resolved": "0.8 eV"}}, "failed": {"a barrier's change between two metals on one substrate": "an error of 0.44 eV, against a bar of 0.40 and 0.38 for predicting no change", "work of separation": "an error in a change of 1.04 J/m², against a bar of 0.45 and 0.54 for predicting no change"}}, "known_limit": "Against measurements of liquid metals on crystals with a gap, this method's works of separation did worse than predicting no change. They are those of ideal, clean faces, and can be many times the measured ones, above all on diamond, SiC and nitrides.", "warnings": ["Nothing tests how far the two crystals would react in time, or whether this interface could be grown. Other faces, endings or oxygen contents can give very different values."], "substrate": {"formula": "SrZrO3", "space_group": "Pnma", "lattice_lengths_A": [5.826, 8.203, 5.782], "face": "(010)", "cells_in_the_ending": 1, "outer_planes_before_relaxing": "O₂, Zr₂ at 0.3 Å, O₂ at 0.6 Å, Sr₂O₂ at 2.4 Å", "on_the_relaxed_bare_face": "each element's outermost atom lies at a depth of 0.0 Å for O, 0.3 Å for Zr and 2.1 Å for Sr", "hse06_gap_eV": 5.3, "r2scan_rvv10_gap_without_spin_orbit_coupling_eV": 4.28, "spin_orbit_coupling_included": true, "bare_ionisation_energy_eV": 6.74, "bare_electron_affinity_eV": 1.43}, "film": {"formula": "PtGe", "space_group": "Pnma", "lattice_lengths_A": [5.757, 3.713, 6.092], "face": "(001)", "cells_in_the_ending": 1, "outer_planes_before_relaxing": "Ge, Pt at 0.6 Å, Pt at 1.3 Å, Ge at 2.0 Å", "on_the_relaxed_bare_face": "each element's outermost atom lies at a depth of 0.0 Å for Ge and 0.9 Å for Pt", "note": "The lattice lengths are the unstrained crystal's, and the bare levels the strained film's.", "bare_work_function_eV": 4.76}, "fit": "3 cells of PtGe(001) on 2 of SrZrO₃(010), with [100] along [100], in 67.4 Å² and 148 atoms; the film is strained by +3.8% and +1.2% in the plane and −2.7% along its normal", "values": {"electron_barrier_eV": 1.6, "hole_barrier_eV": 3.7, "work_of_separation_J_per_m2": 1.26, "shortest_distance_across_A": 1.88, "interface_dipole_eV": 1.72}, "standard_errors": {}, "definitions": {"electron_barrier_eV": "The substrate's conduction edge less the Fermi level.", "hole_barrier_eV": "The Fermi level less the substrate's valence edge.", "work_of_separation_J_per_m2": "The energy to part the interface into two relaxed slabs, with the film still strained.", "shortest_distance_across_A": "The shortest distance between an atom of the substrate and one of the film.", "interface_dipole_eV": "How far joining raises the film's levels against the substrate's, from where a common vacuum level puts them."}, "search": ["the learned potential PET-MAD, with D3's dispersion, relaxed 32 placings of 2 pairs of endings, and has a work of separation of 1.19 J/m² for this one", "SrZrO₃ ends, before relaxing and in one cell of its face, in O₂, Zr₂ at 0.3 Å, O₂ at 0.6 Å, Sr₂O₂ at 2.4 Å", "PtGe ends, before relaxing and in one cell of its face, in Ge, Pt at 0.6 Å, Pt at 1.3 Å, Ge at 2.0 Å"], "other_endings": ["in the same DFT with SrZrO₃ ending in Sr₂O₂, O₂ at 1.7 Å, Zr₂ at 2.1 Å, O₂ at 2.4 Å, which ranks 0.19 J/m² behind: electron barrier 1.77 eV, hole barrier 3.53 eV, dipole +3.01 eV and work of separation 1.08 J/m², with a bare ionisation energy of 5.28 eV for SrZrO₃ and Ge–O nearest across (its joined cell's furthest atom, of Ge, moved 0.86 Å)"], "bonding": "shortest distance across 1.88 Å (Ge–O, the film's atom first); contacts within 1.17 times their covalent radii and 0.7 Å of both atoms' shortest: Ge–O 4.5 per nm² at 1.88–1.91 Å, Pt–Zr 5.9 per nm² at 2.87–3.04 Å", "structure": {"cell_A": [[0.0, 5.826, 0.0], [-11.564, 0.0, 0.0], [0.0, 0.0, 44.8]], "symbols": "Sr Sr O O O O Zr Zr O O Sr Sr O O O O Zr Zr O O Sr Sr O O O O Zr Zr O O Sr Sr O O O O Zr Zr O O Sr Sr O O O O Zr Zr O O Sr Sr O O O O Zr Zr O O Sr Sr O O O O Zr Zr O O Sr Sr O O O O Zr Zr O O Sr Sr O O O O Zr Zr O O Sr Sr O O O O Zr Zr O O Ge Pt Pt Ge Ge Pt Pt Ge Ge Pt Pt Ge Ge Pt Pt Ge Ge Pt Pt Ge Ge Pt Pt Ge Ge Pt Pt Ge Ge Pt Pt Ge Ge Pt Pt Ge Ge Pt Pt Ge Ge Pt Pt Ge Ge Pt Pt Ge", "substrate_atoms": 100, "positions_from_the_learned_potential_A": [[-2.77, 0.24, 7.0], [-5.89, 3.15, 7.0], [-2.51, 2.74, 6.86], [-0.38, 5.65, 6.86], [-4.62, 1.74, 8.6], [-4.05, 4.65, 8.6], [-5.77, 0.02, 8.86], [-2.9, 2.93, 8.86], [-1.17, 4.08, 9.16], [-1.72, 1.17, 9.16], [-2.87, 5.64, 10.97], [-0.02, 2.73, 10.97], [-3.3, 3.03, 10.95], [-5.37, 0.12, 10.95], [-1.66, 1.24, 12.68], [-1.23, 4.15, 12.68], [-2.89, 2.91, 12.99], [-5.78, 0.0, 12.99], [-4.12, 4.59, 13.3], [-4.55, 1.67, 13.3], [-2.93, 0.18, 15.04], [-5.75, 3.09, 15.04], [-2.47, 2.81, 15.04], [-0.42, 5.72, 15.04], [-4.55, 1.67, 16.78], [-4.12, 4.59, 16.78], [-5.78, 0.0, 17.09], [-2.89, 2.91, 17.09], [-1.23, 4.15, 17.41], [-1.66, 1.24, 17.41], [-2.86, 5.65, 19.14], [-0.04, 2.74, 19.14], [-3.31, 3.02, 19.14], [-5.36, 0.11, 19.14], [-1.65, 1.22, 20.97], [-1.23, 4.19, 20.83], [-2.9, 2.89, 21.18], [-5.78, 5.81, 21.17], [-4.14, 4.58, 21.42], [-4.56, 1.67, 21.46], [-2.76, 5.78, 23.18], [-5.85, 3.07, 23.13], [-2.43, 3.1, 23.16], [-0.15, 5.53, 23.32], [-4.4, 1.49, 24.48], [-4.28, 4.41, 24.59], [-5.65, 0.04, 25.09], [-3.06, 2.87, 25.12], [-1.6, 4.43, 25.52], [-1.52, 1.5, 25.03], [-8.56, 0.24, 7.0], [-0.11, 3.15, 7.0], [-8.29, 2.74, 6.86], [-6.16, 5.65, 6.86], [-10.4, 1.74, 8.6], [-9.83, 4.65, 8.6], [-11.55, 0.02, 8.86], [-8.68, 2.93, 8.86], [-6.95, 4.08, 9.16], [-7.51, 1.17, 9.16], [-8.65, 5.64, 10.97], [-5.8, 2.73, 10.97], [-9.09, 3.03, 10.95], [-11.15, 0.12, 10.95], [-7.45, 1.24, 12.68], [-7.01, 4.15, 12.68], [-8.67, 2.91, 12.99], [0.0, 0.0, 12.99], [-9.9, 4.59, 13.3], [-10.34, 1.67, 13.3], [-8.71, 0.18, 15.04], [-11.53, 3.09, 15.04], [-8.25, 2.81, 15.04], [-6.2, 5.72, 15.04], [-10.34, 1.67, 16.78], [-9.9, 4.59, 16.78], [0.0, 0.0, 17.09], [-8.67, 2.91, 17.09], [-7.01, 4.15, 17.41], [-7.45, 1.24, 17.41], [-8.64, 5.65, 19.14], [-5.82, 2.74, 19.14], [-9.09, 3.02, 19.14], [-11.14, 0.11, 19.14], [-7.46, 1.27, 20.96], [-7.02, 4.13, 20.86], [-8.71, 2.91, 21.19], [-11.53, 5.79, 21.18], [-9.83, 4.65, 21.37], [-10.37, 1.71, 21.55], [-8.77, 5.82, 23.33], [-11.52, 3.01, 23.42], [-8.43, 3.1, 23.36], [-6.29, 5.62, 23.18], [-10.14, 1.49, 24.97], [-10.05, 4.37, 25.51], [-0.09, 0.19, 25.34], [-8.54, 2.73, 25.38], [-6.8, 4.03, 25.51], [-7.35, 1.15, 25.25], [-0.35, 1.92, 37.94], [-2.28, 0.26, 37.28], [-2.28, 3.11, 36.81], [-0.35, 4.84, 36.29], [-2.28, 1.32, 35.04], [-0.35, 3.09, 34.48], [-0.35, 0.17, 33.83], [-2.28, 4.17, 33.24], [-0.35, 1.96, 32.09], [-2.33, 0.17, 31.48], [-2.31, 3.08, 30.87], [-0.36, 4.81, 30.41], [-2.34, 1.35, 29.0], [-0.35, 3.12, 28.61], [-0.29, 0.22, 28.13], [-2.11, 4.54, 27.37], [-4.2, 1.92, 37.94], [-6.14, 0.26, 37.28], [-6.14, 3.11, 36.81], [-4.21, 4.84, 36.29], [-6.14, 1.32, 35.04], [-4.21, 3.09, 34.48], [-4.21, 0.17, 33.83], [-6.13, 4.17, 33.24], [-4.22, 1.97, 32.1], [-6.09, 0.17, 31.52], [-6.17, 3.1, 30.88], [-4.22, 4.75, 30.22], [-6.02, 1.52, 29.01], [-3.99, 2.92, 27.89], [-4.39, 5.82, 27.9], [-6.2, 4.05, 27.33], [-8.06, 1.92, 37.94], [-9.99, 0.26, 37.28], [-9.99, 3.11, 36.81], [-8.06, 4.84, 36.29], [-9.99, 1.32, 35.04], [-8.06, 3.09, 34.48], [-8.06, 0.17, 33.83], [-9.99, 4.17, 33.24], [-8.05, 1.95, 32.11], [-9.98, 0.2, 31.52], [-9.94, 3.11, 30.89], [-8.04, 4.87, 30.33], [-9.9, 1.34, 29.11], [-8.18, 3.06, 28.39], [-7.86, 0.14, 28.12], [-10.03, 4.44, 27.44]], "relaxed_positions_A": [[-2.77, 0.24, 7.0], [-5.89, 3.15, 7.0], [-2.51, 2.74, 6.86], [-0.38, 5.65, 6.86], [-4.62, 1.74, 8.6], [-4.05, 4.65, 8.6], [-5.77, 0.02, 8.86], [-2.9, 2.93, 8.86], [-1.17, 4.08, 9.16], [-1.72, 1.17, 9.16], [-2.87, 5.64, 10.97], [-0.02, 2.73, 10.97], [-3.3, 3.03, 10.95], [-5.37, 0.12, 10.95], [-1.66, 1.24, 12.68], [-1.23, 4.15, 12.68], [-2.89, 2.91, 12.99], [-5.78, 0.0, 12.99], [-4.12, 4.59, 13.3], [-4.55, 1.67, 13.3], [-2.93, 0.18, 15.04], [-5.75, 3.09, 15.04], [-2.47, 2.81, 15.04], [-0.42, 5.72, 15.04], [-4.55, 1.67, 16.78], [-4.12, 4.59, 16.78], [-5.78, 0.0, 17.09], [-2.89, 2.91, 17.09], [-1.23, 4.15, 17.41], [-1.66, 1.24, 17.41], [-2.86, 5.65, 19.14], [-0.04, 2.74, 19.14], [-3.31, 3.02, 19.14], [-5.36, 0.11, 19.14], [-1.64, 1.23, 20.97], [-1.22, 4.19, 20.83], [-2.89, 2.9, 21.19], [-5.75, 5.8, 21.18], [-4.1, 4.61, 21.4], [-4.56, 1.69, 21.47], [-2.74, 5.76, 23.21], [-5.87, 3.03, 23.18], [-2.4, 3.14, 23.17], [-0.12, 5.53, 23.33], [-4.31, 1.46, 24.54], [-4.31, 4.37, 24.62], [-5.63, 0.05, 25.09], [-3.0, 2.88, 25.13], [-1.72, 4.62, 25.53], [-1.38, 1.6, 25.05], [-8.56, 0.24, 7.0], [-0.11, 3.15, 7.0], [-8.29, 2.74, 6.86], [-6.16, 5.65, 6.86], [-10.4, 1.74, 8.6], [-9.83, 4.65, 8.6], [-11.55, 0.02, 8.86], [-8.68, 2.93, 8.86], [-6.95, 4.08, 9.16], [-7.51, 1.17, 9.16], [-8.65, 5.64, 10.97], [-5.8, 2.73, 10.97], [-9.09, 3.03, 10.95], [-11.15, 0.12, 10.95], [-7.45, 1.24, 12.68], [-7.01, 4.15, 12.68], [-8.67, 2.91, 12.99], [0.0, 0.0, 12.99], [-9.9, 4.59, 13.3], [-10.34, 1.67, 13.3], [-8.71, 0.18, 15.04], [-11.53, 3.09, 15.04], [-8.25, 2.81, 15.04], [-6.2, 5.72, 15.04], [-10.34, 1.67, 16.78], [-9.9, 4.59, 16.78], [0.0, 0.0, 17.09], [-8.67, 2.91, 17.09], [-7.01, 4.15, 17.41], [-7.45, 1.24, 17.41], [-8.64, 5.65, 19.14], [-5.82, 2.74, 19.14], [-9.09, 3.02, 19.14], [-11.14, 0.11, 19.14], [-7.45, 1.27, 21.02], [-7.01, 4.14, 20.85], [-8.71, 2.93, 21.18], [-11.53, 5.8, 21.18], [-9.82, 4.67, 21.32], [-10.35, 1.71, 21.54], [-8.71, 5.87, 23.23], [-11.48, 3.0, 23.4], [-8.5, 3.23, 23.35], [-6.25, 5.58, 23.17], [-10.05, 1.42, 24.95], [-10.23, 4.25, 25.6], [-0.03, 0.19, 25.35], [-8.55, 2.77, 25.35], [-6.88, 4.14, 25.55], [-7.23, 1.34, 25.07], [-0.51, 1.8, 37.95], [-2.44, 0.15, 37.29], [-2.44, 3.0, 36.82], [-0.51, 4.73, 36.3], [-2.44, 1.21, 35.05], [-0.51, 2.98, 34.49], [-0.51, 0.06, 33.84], [-2.44, 4.06, 33.25], [-0.5, 1.82, 32.08], [-2.43, 0.03, 31.48], [-2.51, 2.97, 30.91], [-0.53, 4.57, 30.38], [-2.51, 1.17, 29.05], [-0.88, 3.03, 28.44], [-0.28, 0.16, 28.21], [-2.28, 4.78, 27.32], [-4.36, 1.8, 37.95], [-6.3, 0.15, 37.29], [-6.3, 3.0, 36.82], [-4.37, 4.73, 36.3], [-6.3, 1.21, 35.05], [-4.37, 2.98, 34.49], [-4.37, 0.06, 33.84], [-6.29, 4.06, 33.25], [-4.41, 1.82, 32.09], [-6.24, -0.02, 31.54], [-6.34, 2.94, 30.92], [-4.38, 4.65, 30.24], [-6.02, 1.79, 28.81], [-3.93, 3.0, 27.92], [-4.57, 5.83, 27.93], [-6.28, 4.03, 27.34], [-8.22, 1.8, 37.95], [-10.15, 0.15, 37.29], [-10.15, 3.0, 36.82], [-8.22, 4.73, 36.3], [-10.15, 1.21, 35.05], [-8.22, 2.98, 34.49], [-8.22, 0.06, 33.84], [-10.15, 4.06, 33.25], [-8.22, 1.8, 32.11], [-10.17, -0.02, 31.46], [-10.11, 2.9, 30.86], [-8.18, 4.75, 30.31], [-9.79, 1.14, 29.01], [-8.33, 3.06, 28.38], [-7.63, 0.13, 28.22], [-10.39, 4.03, 27.49]], "largest_force_eV_per_A": 0.066}, "run_times": ["structure search with the learned potential PET-MAD and D3 (148 atoms): 272 s on 16 vCPUs (AMD EPYC).", "r²SCAN+rVV10 potentials and edges of a bulk crystal in our DFT code (20 atoms): 7 s on 16 vCPUs (AMD EPYC).", "HSE06 band edges of a bulk crystal in our DFT code (20 atoms): 8 s on 60 vCPUs (AMD EPYC).", "r²SCAN+rVV10 relaxation of a slab in our DFT code, 5 runs (48 to 148 atoms): 65 to 2,280 s each on 16 vCPUs (AMD EPYC, Intel Xeon).", "r²SCAN+rVV10 single point of a slab in our DFT code, 2 runs (148 atoms): 226 to 301 s each on 60 vCPUs (AMD EPYC).", "r²SCAN+rVV10 single point of a slab in our DFT code, 3 runs (48 to 100 atoms): 76 to 280 s each on 16 vCPUs (AMD EPYC, Intel Xeon)."]}